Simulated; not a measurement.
{"property": "segregation of a dopant, solute or vacancy to a planar fault", "host": "RuAl", "host_structure": "B2", "fault": "top of the slip by [0 0 1] on (1 1 0)", "guest": "Ge on a site of Ru", "series": ["Guests on sites of Ru at the top of the slip by [0 0 1] on (1 1 0) in B2 RuAl"], "definition": "A segregation energy is that of the cell with the guest at a site, less that with it at the reference, 9.5 Å from the fault's middle. A negative one means that the fault binds the guest. The crystal has slipped by 0.50 of the vector, where its energy is highest, so a negative one lowers the barrier to slip.", "method": "r²SCAN, with plane waves and PAW, in a fixed periodic cell of 120 sites, in which the faults lie 21 Å apart and the guest 8.4 Å from its images. The learned potential PET-MAD, which knows no charge, relaxed 15 starts, with the guest or its neighbours pushed off each site. r²SCAN relaxed every atom, from each ideal site, keeping each start's symmetry, with each atomic plane's centre held sideways. The plane waves faded out smoothly about a cutoff of 450 eV, with Gaussian smearing of 0.2 eV, and energies are taken to zero width. It was relaxed on 3×3×1 k-points, and its energy is on 9×8×3. The DFT code's search for lower electronic states ran on each final structure, on the coarser mesh, and included magnetic ones. PBEsol and RPBE repeated the main sites as single points on r²SCAN's structures, at 360 and 360 eV. The structures were scaled by 0.998 for PBEsol and 1.013 for RPBE, which brings the pure host to that functional's own volume. There is no spin–orbit coupling, and no vibration or temperature. Neighbours are listed out to 3.15 Å, or to 1.22 times the nearest one's distance if that is more.", "known_errors": "These segregation energies haven't been checked against measurements. Wider or longer cells, or denser k-meshes, moved the energies of ten substitutional solutes in nonmagnetic elemental metals by 0.005 eV (5%) on average, and at most by 0.02. Larger cells weren't tried in compounds. A search with three times the starts and no symmetry changed one of 13 cases drawn at random, none of them an interstitial, by over 0.01 eV. That was Ni in TiN, by 0.06, which can leave its site in several directions. A metal's expansion is an estimate, corrected by the finer mesh's stress and a guessed stiffness, and can differ by 0.05 Å from its relaxed structure's.", "doubts": ["Some of these results are doubtful; see the notes after them."], "segregation_energy_on_the_site_nearest_the_fault's_middle_eV": {"r2SCAN": 0.308, "PBEsol": -0.013, "RPBE": 0.04}, "agreement": "The methods disagree on the sign. They span 0.321, or 267% of their mean size.", "lowest_site_near_the_fault": {"height_ang": -5.26, "segregation_energy_eV": {"r2SCAN": 0.009, "PBEsol": 0.008, "RPBE": 0.011}}, "sites": [{"height_ang": -0.91, "segregation_energy_eV": {"r2SCAN": 0.308, "PBEsol": -0.013, "RPBE": 0.04}, "r2SCAN": {"without_the_guest": {"neighbours_ang": "1 Al at 2.441, 4 Al at 2.602, 2 Al at 2.675, 2 Ru at 2.983, 2 Ru at 3.102", "bader_charge_e": -1.7, "moment_muB": 0.39}, "neighbours_ang": "2 Al at 2.582, 1 Al at 2.700, 4 Al at 2.715, 3 Ru at 2.761, 1 Ru at 2.773", "move_off_the_site_ang": 0.38, "bader_charge_e": -0.81, "moment_muB": -0.0, "segregation_on_the_coarser_mesh_eV": 0.379}}, {"height_ang": -3.19, "segregation_energy_eV": {"r2SCAN": 0.53, "PBEsol": 0.353, "RPBE": 0.37}, "r2SCAN": {"without_the_guest": {"neighbours_ang": "2 Al at 2.470, 6 Al at 2.583, 2 Ru at 2.954, 2 Ru at 2.983, 2 Ru at 3.102", "bader_charge_e": -2.39, "moment_muB": 0.03}, "neighbours_ang": "1 Al at 2.582, 1 Al at 2.591, 2 Ru at 2.645, 2 Al at 2.700, 2 Al at 2.709, 2 Al at 2.717, 1 Ru at 2.910, 1 Ru at 2.925", "move_off_the_site_ang": 0.29, "bader_charge_e": -0.92, "moment_muB": 0.0, "segregation_on_the_coarser_mesh_eV": 0.525}}, {"height_ang": -5.26, "segregation_energy_eV": {"r2SCAN": 0.009, "PBEsol": 0.008, "RPBE": 0.011}, "r2SCAN": {"without_the_guest": {"neighbours_ang": "6 Al at 2.585, 2 Al at 2.595, 2 Ru at 2.954, 2 Ru at 2.983, 2 Ru at 3.007", "bader_charge_e": -2.11, "moment_muB": -0.01}, "neighbours_ang": "1 Al at 2.719, 3 Al at 2.727, 2 Al at 2.736, 1 Al at 2.774, 1 Al at 2.782, 2 Ru at 2.797, 1 Ru at 2.883, 1 Ru at 2.904, 2 Ru at 2.970", "move_off_the_site_ang": 0.06, "bader_charge_e": -0.81, "moment_muB": -0.0, "segregation_on_the_coarser_mesh_eV": -0.006}}, {"height_ang": -7.4, "segregation_energy_eV": {"r2SCAN": -0.014}, "r2SCAN": {"without_the_guest": {"neighbours_ang": "4 Al at 2.580, 4 Al at 2.584, 2 Ru at 2.969, 2 Ru at 2.983, 2 Ru at 3.007", "bader_charge_e": -2.14, "moment_muB": -0.01}, "neighbours_ang": "2 Al at 2.711, 4 Al at 2.727, 2 Al at 2.744, 2 Ru at 2.846, 1 Ru at 2.891, 1 Ru at 2.903, 2 Ru at 2.947", "move_off_the_site_ang": 0.03, "bader_charge_e": -0.88, "moment_muB": 0.0, "segregation_on_the_coarser_mesh_eV": -0.082}}, {"height_ang": -9.49, "role": "the reference", "stands_at_eV": 0.0, "r2SCAN": {"without_the_guest": {"neighbours_ang": "6 Al at 2.583, 2 Al at 2.592, 2 Ru at 2.969, 2 Ru at 2.983, 2 Ru at 2.992", "bader_charge_e": -2.1, "moment_muB": 0.01}, "neighbours_ang": "2 Al at 2.718, 3 Al at 2.726, 1 Al at 2.731, 2 Al at 2.737, 2 Ru at 2.862, 1 Ru at 2.885, 1 Ru at 2.909, 2 Ru at 2.917", "move_off_the_site_ang": 0.02, "bader_charge_e": -0.85, "moment_muB": 0.0}}], "clean_fault_r2SCAN": {"energy_mJ_per_m2": 1130, "expansion_along_the_normal_ang": 0.31, "volume_for_each_site_ang3": 13.47}, "perfect_crystal_r2SCAN": {"space_group": "Pm-3m (221)", "unstrained_cell_to_which_the_indices_refer": {"a_ang": 2.983, "b_ang": 2.983, "c_ang": 2.983, "alpha": 90.0, "beta": 90.0, "gamma": 90.0}, "bulk_modulus_at_fixed_shape_and_sites_GPa": 220}, "structures_r2SCAN": {"about": "The atoms are those nearest the guest, in Å from it, with z along the fault's normal.", "cell_ang": [[0.0, 8.438, 0.0], [-8.95, 0.0, 0.0], [-1.492, 0.0, 21.407]], "at_a_height_of_-0.91_ang": ["Ge 0.000 0.000 0.000", "Al 1.587 0.000 -2.034", "Al -1.598 0.000 -2.031", "Al -0.014 0.000 2.700", "Al 1.537 -2.232 0.113", "Al 1.537 2.232 0.113", "Al -1.548 -2.230 0.112", "Al -1.548 2.230 0.112", "Ru -0.004 -2.060 -1.837", "Ru -0.004 2.060 -1.837", "Ru 2.737 0.000 0.378", "Ru -2.746 0.000 0.385", "Ru 1.556 -2.130 2.567", "Ru 1.556 2.130 2.567", "Ru -1.565 -2.135 2.566", "Ru -1.565 2.135 2.566", "Ru -0.005 0.000 -3.995", "Ru 2.976 -2.106 -1.878", "Ru 2.976 2.106 -1.878", "Ru -2.985 -2.108 -1.879", "Ru -2.985 2.108 -1.879", "Al 3.010 0.000 2.802", "Al -3.015 0.000 2.807", "Ru -0.008 4.219 0.389", "Al 1.486 -2.109 -4.003", "Al 1.486 2.109 -4.003", "Al -1.495 -2.109 -4.003", "Al -1.495 2.109 -4.003"], "at_the_reference": ["Ge 0.000 0.000 0.000", "Al -1.560 -2.226 -0.031", "Al -1.560 2.226 -0.031", "Al 1.576 -2.223 -0.032", "Al 1.576 2.223 -0.032", "Al -1.561 0.000 -2.239", "Al -1.569 0.000 2.236", "Al 1.585 0.000 2.231", "Al 1.577 0.000 -2.237", "Ru 0.008 -2.037 2.011", "Ru 0.008 2.037 2.011", "Ru -2.885 0.000 -0.013", "Ru 2.909 0.000 -0.014", "Ru 0.009 -2.049 -2.075", "Ru 0.009 2.049 -2.075", "Ru -2.974 -2.107 2.076", "Ru -2.974 2.107 2.076", "Ru 2.991 -2.107 2.073", "Ru 2.991 2.107 2.073", "Ru 0.009 0.000 4.219", "Ru 0.010 4.219 -0.016", "Ru -2.974 -2.106 -2.138", "Ru -2.974 2.106 -2.138", "Ru 0.009 0.000 -4.226", "Ru 2.990 -2.106 -2.139", "Ru 2.990 2.106 -2.139"]}, "notes_on_the_results": {"doubts": ["r²SCAN gave the host's atoms moments of up to 0.39 μB, though it isn't a magnet, and magnetised the fault even without a guest. It tends to overstate metals' magnetism.", "This is the straight path's top. Without a guest, a path that relaxes sideways is 9% lower in r²SCAN."]}, "run_times": ["r²SCAN relaxation of the perfect crystal, in the DFT code (2 atoms): 15 s on 8 vCPUs (AMD EPYC).", "r²SCAN single points of the perfect crystal, in the DFT code (20 atoms): 61 s on 8 vCPUs (AMD EPYC).", "r²SCAN relaxations and single points along a slip, in the DFT code (20 atoms): 681 s on 16 vCPUs (AMD EPYC).", "a search of a guest's sites and forms on the learned potential PET-MAD (120 atoms): 49 s on 16 vCPUs (AMD EPYC).", "r²SCAN runs of the wide cell without a guest, in the DFT code, 2 runs (120 atoms): 157 to 501 s each on 16 vCPUs (Intel Xeon).", "r²SCAN relaxation and single point of a guest at one site, in the DFT code, 5 runs (120 atoms): 2,738 to 4,833 s each on 32 vCPUs (AMD EPYC 9755, Intel Xeon).", "PBEsol search for the perfect crystal's volume, in the DFT code (2 atoms): 6 s on 8 vCPUs (AMD EPYC).", "PBEsol single points on r²SCAN's structures, in the DFT code, 4 runs (120 atoms): 683 to 707 s each on 32 vCPUs (AMD EPYC 9755).", "RPBE search for the perfect crystal's volume, in the DFT code (2 atoms): 9 s on 8 vCPUs (AMD EPYC).", "RPBE single points on r²SCAN's structures, in the DFT code, 4 runs (120 atoms): 585 to 882 s each on 32 vCPUs (AMD EPYC 9755)."]}